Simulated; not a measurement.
{"material": "Fm-3m Ir(111) on P-42₁m BaS₃(100)", "family": "metals on semiconductors and insulators", "design": {"substrate": "BaS3", "film": "Ir", "fit": 1}, "method": "One abrupt interface between two stoichiometric slabs in vacuum, at 0 K, with the film strained to the substrate. Indices are on the axes of each space group's standard setting. Each crystal was relaxed beforehand in r²SCAN+rVV10 in VASP. The learned potential PET-MAD ranked its faces and endings, and with D3 chose the arrangement, and but for magnetic metals and some other magnets set the film's thinning and inner displacements and each slab's far face, which DFT holds as they are. r²SCAN+rVV10 in our DFT code (PAW, 480 eV, dipole correction) relaxed up to 6 Å on each side of the interface, and the same atoms of each slab alone, for up to three pairs of endings. The values are those of the pair with the highest work of separation less the cost of its two cuts, which is the potential's less what the bare slabs gain in DFT. Band edges are those of the unstrained bulk crystals in HSE06, plus any spin–orbit shift from r²SCAN in VASP, lined up by the atoms' potentials in each slab's middle, and followed to the interface along any field there.", "check_against_measurements": {"summary": "The barriers were compared with published measurements on 249 pairs, whatever face was measured and with a pair's two barriers related by its measured gap, and were 0.45 eV off for electrons and 0.53 for holes (root mean square), with the largest misses on wide gaps. Their differences between two substrates under one metal beat predicting none, though for electrons only narrowly without the gaps of over 5 eV, but those between two metals on one substrate didn't: they were 0.44 eV off against 0.38, though 70% of those measured at 0.2 eV or more had the right sign. The works were compared with those of 62 pairs, mostly from liquid drops on ceramics or glass and then raised by 28% (the median by which the solid metals' calculated surface energies exceed their liquids' measured surface tensions), and were 0.76 J/m² too high on average, most of all on nitrides, SiC and diamond, and their differences were worse than predicting none (1.04 against 0.54 J/m²). The dipole is unchecked. Where two metals' barriers were calculated to differ by 0.65 eV or more, the measured difference was typically a third of that, so a ranking of metals is the calculation's, and may not hold in real contacts. The 25 electron barriers that were calculated at 0.6 eV or less, with 1.5 eV or more for holes, were 0.5 eV too low on average. About a fifth of the library was added after this comparison: most of its magnets, ordered alloys and semimetals, every crystal of over 24 atoms, and those with Pr, Nd or a noble gas. Eleven electron barriers with those metals, seven of them Cr's, were then 0.77 eV off, or 0.43 without Cr on BN, which was 2.2 eV too low. Three more were stopped unfinished.", "properties": {"electron barrier": {"bar": "missed, with an error in a change of substrate of 0.63 eV, against a bar of 0.40 and 1.31 for predicting no change", "least_change_taken_as_resolved": "0.65 eV"}, "hole barrier": {"bar": "missed, with an error in a change of substrate of 0.80 eV, against a bar of 0.40 and 1.71 for predicting no change", "least_change_taken_as_resolved": "0.8 eV"}}, "failed": {"a barrier's change between two metals on one substrate": "an error of 0.44 eV, against a bar of 0.40 and 0.38 for predicting no change", "work of separation": "an error in a change of 1.04 J/m², against a bar of 0.45 and 0.54 for predicting no change"}}, "known_limit": "Against measurements of liquid metals on crystals with a gap, this method's works of separation did worse than predicting no change. They are those of ideal, clean faces, and can be many times the measured ones, above all on diamond, SiC and nitrides.", "warnings": ["Nothing tests how far the two crystals would react in time, or whether this interface could be grown. Other faces, endings or oxygen contents can give very different values."], "caution": "Some of these results are doubtful; see the notes after them.", "substrate": {"formula": "BaS3", "space_group": "P-42_1m", "lattice_lengths_A": [6.869, 6.869, 4.164], "face": "(100)", "cells_in_the_ending": 1, "outer_planes_before_relaxing": "S, BaS at 1.2 Å, S at 2.5 Å", "on_the_relaxed_bare_face": "each element's outermost atom lies at a depth of 0.0 Å for S and 1.5 Å for Ba", "hse06_gap_eV": 2.45, "r2scan_rvv10_gap_without_spin_orbit_coupling_eV": 1.77, "spin_orbit_coupling_included": true, "bare_ionisation_energy_eV": 5.89, "bare_electron_affinity_eV": 3.44}, "film": {"formula": "Ir", "space_group": "Fm-3m", "lattice_lengths_A": [3.833, 3.833, 3.833], "face": "(111)", "cells_in_the_ending": 1, "outer_planes_before_relaxing": "Ir, Ir at 2.2 Å", "note": "The lattice lengths are the unstrained crystal's, and the bare levels the strained film's.", "bare_work_function_eV": 5.63}, "fit": "9 cells of Ir(111) on 2 of BaS₃(100), with [1-10] along [01-1], in 57.2 Å² and 102 atoms; the film is strained by +2.4% and −2.4% in the plane and +0.1% along its normal", "values": {"electron_barrier_eV": 1.19, "hole_barrier_eV": 1.26, "work_of_separation_J_per_m2": 2.0, "shortest_distance_across_A": 2.25, "interface_dipole_eV": 1.01}, "standard_errors": {}, "definitions": {"electron_barrier_eV": "The substrate's conduction edge less the Fermi level.", "hole_barrier_eV": "The Fermi level less the substrate's valence edge.", "work_of_separation_J_per_m2": "The energy to part the interface into two relaxed slabs, with the film still strained.", "shortest_distance_across_A": "The shortest distance between an atom of the substrate and one of the film.", "interface_dipole_eV": "How far joining raises the film's levels against the substrate's, from where a common vacuum level puts them."}, "search": ["the learned potential PET-MAD, with D3's dispersion, relaxed 32 placings, and has a work of separation of 1.97 J/m² for this one", "BaS₃ ends, before relaxing and in one cell of its face, in S, BaS at 1.2 Å, S at 2.5 Å"], "other_endings": [], "bonding": "shortest distance across 2.25 Å (Ir–S, the film's atom first); contacts within 1.17 times their covalent radii and 0.7 Å of both atoms' shortest: Ir–S 12.2 per nm² at 2.25–2.34 Å, Ir–Ba 7.0 per nm² at 3.38–3.98 Å", "structure": {"cell_A": [[4.164, 6.869, 0.0], [-4.164, 6.869, 0.0], [0.0, 0.0, 46.08]], "symbols": "S Ba S S S Ba S S S Ba S S S Ba S S S Ba S S S Ba S S S Ba S S S Ba S S S Ba S S S Ba S S S Ba S S S Ba S S Ir Ir Ir Ir Ir Ir Ir Ir Ir Ir Ir Ir Ir Ir Ir Ir Ir Ir Ir Ir Ir Ir Ir Ir Ir Ir Ir Ir Ir Ir Ir Ir Ir Ir Ir Ir Ir Ir Ir Ir Ir Ir Ir Ir Ir Ir Ir Ir Ir Ir Ir Ir Ir Ir", "substrate_atoms": 48, "positions_from_the_learned_potential_A": [[-2.03, 8.3, 6.76], [-0.02, 3.36, 8.23], [-0.91, 7.01, 7.89], [2.14, 5.71, 9.14], [-2.18, 9.04, 10.3], [-0.03, 13.69, 11.46], [0.86, 3.41, 11.53], [1.99, 4.67, 12.72], [-1.99, 8.1, 13.69], [0.0, 3.43, 14.92], [-0.86, 6.87, 14.92], [2.18, 5.64, 16.15], [-2.18, 9.07, 17.13], [0.0, 0.0, 18.36], [0.86, 3.43, 18.36], [1.99, 4.67, 19.59], [-1.99, 8.1, 20.56], [0.0, 3.45, 21.79], [-0.84, 6.91, 21.83], [2.12, 5.58, 23.04], [-2.42, 9.36, 24.46], [-0.02, 0.17, 24.99], [0.34, 3.27, 25.8], [-1.04, 11.57, 26.66], [2.14, 8.3, 6.76], [-0.02, 10.23, 8.23], [3.26, 7.01, 7.89], [-2.03, 5.71, 9.14], [1.99, 9.04, 10.3], [-0.03, 6.82, 11.46], [0.86, 10.28, 11.53], [-2.18, 4.67, 12.72], [2.18, 8.1, 13.69], [0.0, 10.3, 14.92], [3.3, 6.87, 14.92], [-1.99, 5.64, 16.15], [1.99, 9.07, 17.13], [0.0, 6.87, 18.36], [0.86, 10.3, 18.36], [-2.18, 4.67, 19.59], [2.18, 8.1, 20.56], [0.0, 10.3, 21.73], [3.25, 6.8, 21.78], [-1.96, 5.67, 23.09], [2.04, 9.03, 23.8], [-0.02, 7.16, 25.16], [0.64, 10.17, 24.75], [-2.03, 4.83, 26.63], [1.97, 6.96, 39.32], [1.97, 8.51, 37.16], [0.58, 7.77, 34.96], [1.98, 7.02, 32.78], [1.99, 8.59, 30.56], [0.59, 7.86, 28.43], [-0.81, 2.38, 39.32], [-0.81, 3.93, 37.16], [1.97, 10.06, 34.96], [-0.8, 2.45, 32.72], [-0.77, 3.99, 30.51], [2.0, 10.09, 28.29], [0.58, 4.67, 39.32], [0.58, 6.22, 37.16], [-0.81, 5.48, 34.96], [0.58, 4.74, 32.71], [0.59, 6.3, 30.58], [-0.74, 5.57, 28.35], [-0.81, 11.54, 39.32], [3.36, 6.22, 37.16], [1.97, 5.48, 34.96], [-0.8, 11.6, 32.71], [3.37, 6.27, 30.51], [1.89, 5.59, 28.32], [-3.58, 6.96, 39.32], [0.58, 1.64, 37.16], [3.35, 7.77, 34.96], [-3.59, 7.01, 32.72], [0.58, 1.72, 30.53], [3.34, 7.86, 28.39], [-2.2, 9.25, 39.32], [1.97, 3.93, 37.16], [0.58, 3.19, 34.96], [-2.2, 9.32, 32.72], [1.94, 3.99, 30.51], [0.6, 3.19, 28.09], [0.58, 9.25, 39.32], [0.58, 10.8, 37.16], [-0.81, 10.06, 34.96], [0.58, 9.31, 32.71], [0.58, 10.85, 30.51], [-0.83, 10.04, 28.31], [-2.2, 4.67, 39.32], [-2.2, 6.22, 37.16], [0.58, 12.35, 34.96], [-2.2, 4.73, 32.72], [-2.21, 6.26, 30.52], [0.55, 12.46, 28.13], [-0.81, 6.96, 39.32], [-0.81, 8.51, 37.16], [-2.2, 7.77, 34.96], [-0.82, 7.02, 32.78], [-0.82, 8.57, 30.56], [-2.2, 7.83, 28.38]], "relaxed_positions_A": [[-2.03, 8.3, 6.76], [-0.02, 3.36, 8.23], [-0.91, 7.01, 7.89], [2.14, 5.71, 9.14], [-2.18, 9.04, 10.3], [-0.03, 13.69, 11.46], [0.86, 3.41, 11.53], [1.99, 4.67, 12.72], [-1.99, 8.1, 13.69], [0.0, 3.43, 14.92], [-0.86, 6.87, 14.92], [2.18, 5.64, 16.15], [-2.18, 9.07, 17.13], [0.0, 0.0, 18.36], [0.86, 3.43, 18.36], [1.99, 4.67, 19.59], [-1.99, 8.1, 20.56], [0.01, 3.44, 21.8], [-0.83, 6.9, 21.81], [2.15, 5.57, 23.04], [-2.39, 9.45, 24.58], [-0.0, 0.19, 25.01], [0.27, 3.24, 25.86], [-1.04, 11.59, 26.68], [2.14, 8.3, 6.76], [-0.02, 10.23, 8.23], [3.26, 7.01, 7.89], [-2.03, 5.71, 9.14], [1.99, 9.04, 10.3], [-0.03, 6.82, 11.46], [0.86, 10.28, 11.53], [-2.18, 4.67, 12.72], [2.18, 8.1, 13.69], [0.0, 10.3, 14.92], [3.3, 6.87, 14.92], [-1.99, 5.64, 16.15], [1.99, 9.07, 17.13], [0.0, 6.87, 18.36], [0.86, 10.3, 18.36], [-2.18, 4.67, 19.59], [2.18, 8.1, 20.56], [0.03, 10.29, 21.73], [3.26, 6.82, 21.78], [-1.96, 5.68, 23.08], [2.07, 9.03, 23.81], [0.01, 7.14, 25.17], [0.61, 10.12, 24.72], [-2.05, 4.86, 26.66], [1.95, 6.96, 39.34], [1.95, 8.51, 37.18], [0.56, 7.77, 34.98], [1.96, 7.02, 32.79], [1.96, 8.59, 30.56], [0.57, 7.86, 28.42], [-0.83, 2.38, 39.34], [-0.82, 3.93, 37.18], [1.95, 10.06, 34.98], [-0.83, 2.44, 32.75], [-0.81, 4.0, 30.55], [1.99, 10.1, 28.33], [0.56, 4.67, 39.34], [0.56, 6.22, 37.18], [-0.83, 5.48, 34.98], [0.56, 4.74, 32.75], [0.57, 6.29, 30.58], [-0.76, 5.59, 28.37], [-0.83, 11.54, 39.34], [3.34, 6.22, 37.18], [1.95, 5.48, 34.98], [-0.82, 11.6, 32.75], [3.35, 6.28, 30.54], [1.87, 5.59, 28.34], [-3.6, 6.96, 39.34], [0.56, 1.64, 37.18], [3.34, 7.77, 34.98], [-3.6, 7.02, 32.75], [0.56, 1.72, 30.53], [3.32, 7.86, 28.39], [-2.21, 9.25, 39.34], [1.95, 3.93, 37.18], [0.56, 3.19, 34.98], [-2.21, 9.31, 32.75], [1.93, 4.0, 30.54], [0.58, 3.2, 28.16], [0.56, 9.25, 39.34], [0.56, 10.8, 37.18], [-0.83, 10.06, 34.98], [0.56, 9.31, 32.75], [0.56, 10.86, 30.54], [-0.87, 10.06, 28.35], [-2.21, 4.67, 39.34], [-2.21, 6.22, 37.18], [0.56, 12.35, 34.98], [-2.22, 4.73, 32.75], [-2.24, 6.28, 30.55], [0.53, 12.45, 28.19], [-0.83, 6.96, 39.34], [-0.82, 8.51, 37.18], [-2.21, 7.77, 34.98], [-0.83, 7.02, 32.8], [-0.84, 8.58, 30.56], [-2.2, 7.84, 28.39]], "largest_force_eV_per_A": 0.063}, "notes_on_the_results": {"warnings": ["The crystals have begun to react or mix, and the values include that. These atoms have lost at least half of their shortest bonds to their own crystal, and are bonded to the other: 3 S of BaS₃ (from S to Ir)."]}, "run_times": ["structure search with the learned potential PET-MAD and D3 (102 atoms): 173 s on 16 vCPUs (AMD EPYC).", "r²SCAN+rVV10 potentials and edges of a bulk crystal in our DFT code (8 atoms): 10 s on 16 vCPUs (Intel Xeon).", "HSE06 band edges of a bulk crystal in our DFT code (8 atoms): 15 s on 16 vCPUs (Intel Xeon).", "r²SCAN+rVV10 relaxation of a slab in our DFT code, 3 runs (48 to 102 atoms): 39 to 251 s each on 16 vCPUs (AMD EPYC, Intel Xeon).", "r²SCAN+rVV10 single point of a slab in our DFT code (102 atoms): 212 s on 60 vCPUs (AMD EPYC).", "r²SCAN+rVV10 single point of a slab in our DFT code, 2 runs (48 to 54 atoms): 90 to 129 s each on 16 vCPUs (Intel Xeon)."]}